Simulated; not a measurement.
{"reaction": "MoCl4 + HN(CH3)2 → Mo(N(CH3)2)Cl3 + HCl", "what": "Protolysis in the gas: the N(CH3)2 of HN(CH3)2 takes the place of Cl on Mo, and that leaves with its H.", "about": "One reaction of two uncharged molecules in the gas. The first is a precursor for atomic layer or chemical vapour deposition, a fragment of one or the product of its earlier exchanges, and the other a co-reactant, etchant, by-product or radical that it may meet. Such reactions run where doses overlap, and are only analogues of those on a surface. The reaction was listed by rule, so the same pair may react faster in another way, and its molecules may never have been made. Each is taken as a monomer, though some, such as BH3 and many of Al's, dimerise. Formulas show which atoms are joined, and no multiple bonds.", "method": {"program": "PySCF 2.15.1, in Gaussian basis sets with density fitting. Elements beyond Kr have scalar-relativistic core potentials, and lighter ones no relativity.", "search": "The learned potential OrbMol-v2 searched each molecule's shapes, conformers and spins. It sought the path from random guesses with the bonds half made, and by drawing the free molecules together, and followed each saddle down on both sides. Isomers of one complex are taken to interconvert freely.", "structures": "The lowest few forms of each molecule and the lowest path's saddles were relaxed in ωB97X-D3(BJ), in def2-TZVP with def2-SVP on C and H. So were that path's intermediates, and the reactants' complex and the deepest one where the potential binds them by over 34 kJ/mol, in one whole spin. That functional also gave the harmonic vibrations (by finite differences), the dipoles, the Mayer bond orders and the Hirshfeld charges, whose free atoms are spherical, spin-restricted Hartree–Fock ones.", "energies": "Single points on those structures in def2-TZVPD, with no counterpoise correction. ωB97M-V is the main method, and each molecule has the spin that is lowest in it. Open shells are unrestricted, and so is a singlet saddle, pair's complex or molecule with a partly filled d shell, where ωB97X-D3(BJ) finds that lower. Those states were tested for stability only in that functional, from which the others start. The d⁰ molecules of Cr, Ru and Os were tested too, unless a doubt says otherwise, but are taken as open shells only where all four functionals prefer that by 8 kJ/mol or more, since exact exchange favours it. Other singlet molecules are restricted and untested. r²SCAN has no exact exchange, and usually puts barriers too low. Spin–orbit coupling is left out, but for the levels of free O, OH and halogen atoms, which are from separate first-order PBE0 runs in our DFT code.", "CCSD(T)": "On restricted Hartree–Fock orbitals with a frozen core, in def2-TZVPP, plus MP2's change on going to def2-QZVPP. It isn't extrapolated to a complete basis. Transition metals' outer s and p shells, and the d shells of Ga to Br and In to I, are correlated in these valence bases with no counterpoise correction, which overbinds their saddles and complexes (by up to 26 kJ/mol, or 39%, in a few tests in MP2).", "thermal_terms": "Ideal gases at 1 bar, of rigid rotors with unscaled harmonic vibrations, each in one conformer. The entropy of modes under about 100 cm⁻¹ is damped by Grimme's formula. All the methods share these terms.", "rates": "Transition-state theory from the free reactants over each saddle, with Eckart's tunnelling. That is in series with their meeting, as hard spheres 5 Å across, and with the products' parting, by detailed balance with such a meeting (or for a single product, with its falling apart at kT/h). They're forward rates, in the limit of high pressure, with any complex in a steady state. An error of 10 kJ/mol changes one eightfold at 300 °C. The shared entropies' error can be tenfold too, and isn't in the spread."}, "known_errors": ["Against measurements on small molecules, ωB97M-V missed three of our five marks. Its reaction enthalpies are off by 7 kJ/mol on average (8%) in 27 cases with no transition metal, which passed, and by 20 (24%) in 14 with one, which missed. Its 16 rates of abstraction are off threefold on average, which passed. Its 12 other rates are off twentyfold, and their changes between like cases by 106%, which missed. The worst are its only two of transition metals: Ti(NMe2)4 with NH3 is ten million times too slow, for no known reason, and Fe(CO)4 with H2, which changes spin, 20,000 times too fast. Its 20 activation energies are off by 7 kJ/mol (42%), which missed. In that order CCSD(T), which lacks that Ti case, is off by 6%, 16%, elevenfold, eightfold and 21%. Four more cases have no calculated rate. Nearly all the rates are of silanes and germanes, and none is of Mo, W, Ru, Rh or Ir, nor of an exchange between centres, a silylation, an addition to an oxo or a transfer of O.", "In 47 random cases with a rate, most of them small, a separate search from other random starts gave one over ten times higher in 1 (2%), by 300,000 times, and over ten times lower in 2.", "DFT refines only the potential's lowest saddle for a stage, unless that fails. "], "molecules": {"MoCl4": {"spin": "triplet", "other_spins_over_it_kJ_mol": {"singlet, as one determinant that mixes spins (⟨S²⟩ is 1.00 in ωB97M-V), so the pure spin's gap can be twice this": {"ωB97M-V": 33.9, "PW6B95-D3(BJ)": 32.3, "PBE0-D3(BJ)": 35.2, "r²SCAN-D4": 42.2}}, "reacting_bonds": ["Mo–Cl 2.22 Å, order 1.12"], "charges_e": ["Mo +0.61"], "dipole_D": 0.01, "symmetry_number": 12}, "HN(CH3)2": {"spin": "singlet", "reacting_bonds": ["H–N 1.01 Å, order 0.98"], "dipole_D": 1.07, "symmetry_number": 1}, "Mo(N(CH3)2)Cl3": {"spin": "triplet", "other_spins_over_it_kJ_mol": {"singlet, as one determinant that mixes spins (⟨S²⟩ is 0.87 in ωB97M-V), so the pure spin's gap can be twice this": {"ωB97M-V": 28.0, "PW6B95-D3(BJ)": 25.0, "PBE0-D3(BJ)": 28.6, "r²SCAN-D4": 34.4}}, "reacting_bonds": ["Mo–N 1.86 Å, order 1.20"], "charges_e": ["Mo +0.61"], "dipole_D": 5.35, "symmetry_number": 1}, "HCl": {"spin": "singlet", "reacting_bonds": ["H–Cl 1.28 Å, order 0.99"], "dipole_D": 1.26, "symmetry_number": 1}}, "reaction_enthalpy_at_298_K_kJ_mol": {"ωB97M-V": 7.5, "PW6B95-D3(BJ)": 14.5, "PBE0-D3(BJ)": 10.5, "r²SCAN-D4": 13.2, "CCSD(T)": -1.2, "range": "15.7 kJ/mol, 167% of their mean size", "signs": "too near zero to tell"}, "of_which_zero_point_kJ_mol": -13.0, "reaction_entropy_at_298_K_J_mol_K": -6.0, "ωB97M-V_reaction_free_energy_at_1_bar_kJ_mol": {"100 °C": 10.0, "200 °C": 10.8, "300 °C": 11.5, "400 °C": 12.0}, "paths": [{"whole_spin": "triplet", "tries": 152, "path": "The lowest found. A lower one may exist.", "stages": [{"imaginary_mode_cm-1": "234i", "enthalpy_over_the_free_reactants_at_298_K_kJ_mol": {"ωB97M-V": 27.0, "PW6B95-D3(BJ)": 32.6, "PBE0-D3(BJ)": 24.6, "r²SCAN-D4": 24.8, "range": "8.0 kJ/mol, 29% of their mean size", "signs": "agree"}, "of_which_zero_point_kJ_mol": -8.8, "entropy_at_298_K_J_mol_K": -157.7, "parting": ["Mo–Cl 2.77 Å, order 0.38", "H–N 1.77 Å, order 0.08"], "forming": ["Mo–N 1.95 Å, order 0.94", "H–Cl 1.34 Å, order 0.82"], "charge_on_the_first_reactants_atoms_e": -0.1, "spin_on_them": 1.9, "structure_Å": "Mo 0.00 0.00 0.00; Cl 1.97 1.09 -0.11; Cl -0.18 -0.32 2.24; Cl 0.22 -0.04 -2.76; Cl -1.99 1.03 -0.26; C 0.88 -2.76 0.27; H 0.36 -3.13 1.17; H 1.20 -3.62 -0.34; H 1.79 -2.22 0.59; N 0.03 -1.88 -0.52; H 0.43 -1.18 -2.09; C -1.24 -2.51 -0.92; H -1.85 -2.77 -0.03; H -1.82 -1.83 -1.55; H -1.04 -3.43 -1.49"}], "lowest_complexes_found": [{"what": "the reactants' complex", "enthalpy_over_the_free_reactants_at_298_K_kJ_mol": {"ωB97M-V": -123.5, "PW6B95-D3(BJ)": -114.4, "PBE0-D3(BJ)": -118.4, "r²SCAN-D4": -113.6, "range": "9.9 kJ/mol, 8% of their mean size", "signs": "agree"}, "entropy_at_298_K_J_mol_K": -170.2, "parting": ["Mo–Cl 2.25 Å, order 1.05", "H–N 1.02 Å, order 0.94"], "forming": ["Mo–N 2.30 Å, order 0.41", "H–Cl 2.97 Å, order 0.00"], "charge_on_the_first_reactants_atoms_e": -0.2, "spin_on_them": 1.96}]}], "rates": {"°C": [100, 200, 300, 400], "log10_rate_constant_cm3_per_molecule_and_s": {"ωB97M-V": [-18.4, -17.4, -16.8, -16.2], "PW6B95-D3(BJ)": [-19.2, -18.1, -17.3, -16.7], "PBE0-D3(BJ)": [-18.1, -17.2, -16.5, -16.0], "r²SCAN-D4": [-18.1, -17.2, -16.5, -16.1], "range": [1.1, 0.9, 0.8, 0.7]}, "ωB97M-V_log10_chance_per_collision": [-9.0, -8.1, -7.4, -6.9], "ωB97M-V_limited_at_300_°C_by": "a saddle", "ωB97M-V_tunnelling_factor_at_the_highest_saddle": [1.0, 1.0, 1.0, 1.0]}, "run_times": ["search over shapes, conformers and spins, with the learned potential OrbMol-v2, 4 runs (2 to 13 atoms): 10 to 51 s each on 4 vCPUs (AMD EPYC).", "ωB97X-D3(BJ) relaxations and vibrations, and single points in four functionals, in PySCF (5 atoms): 1,090 s on 16 vCPUs (AMD EPYC).", "ωB97X-D3(BJ) relaxations and vibrations, and single points in four functionals, in PySCF, 2 runs (2 to 10 atoms): 8 to 95 s each on 4 vCPUs (AMD EPYC).", "ωB97X-D3(BJ) relaxations and vibrations, and single points in four functionals, in PySCF (13 atoms): 4,883 s on 8 vCPUs (AMD EPYC).", "search for a reaction's path, with the learned potential OrbMol-v2, 2 runs (15 atoms): 445 to 582 s each on 16 vCPUs (AMD EPYC).", "ωB97X-D3(BJ) saddle search and vibrations, and single points in four functionals, in PySCF (15 atoms): 2,329 s on 8 vCPUs (AMD EPYC).", "ωB97X-D3(BJ) relaxation of a complex, its vibrations, and single points in four functionals, in PySCF (15 atoms): 2,649 s on 8 vCPUs (AMD EPYC).", "CCSD(T) in a triple-zeta basis, and MP2 in that and a quadruple-zeta one, in PySCF (5 atoms): 1,144 s on 16 vCPUs (Intel Xeon).", "CCSD(T) in a triple-zeta basis, and MP2 in that and a quadruple-zeta one, in PySCF, 2 runs (2 to 10 atoms): 4 to 91 s each on 4 vCPUs (AMD EPYC).", "CCSD(T) in a triple-zeta basis, and MP2 in that and a quadruple-zeta one, in PySCF (13 atoms): 11,631 s on 32 vCPUs (Intel Xeon)."]}